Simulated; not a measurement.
{"material": "amorphous Si₇₉Al₂₁ oxynitride with 33% N", "family": "silicate, aluminate and oxynitride glasses", "design": {"Al": 21, "Mg": 0, "Sr": 0, "La": 0, "Y": 0, "Sc": 0, "Ta": 0, "Ti": 0, "nitrogen": 33}, "nominal_atomic_percent": {"Si": 30.08, "Al": 8.0, "O": 41.49, "N": 20.44}, "method": "One small cell of this glass, which a learned potential quenched from the melt. r²SCAN in the DFT code relaxed the atoms without spin, in a cell whose volume the potential had set, and HSE06 was run on the result. A gap lies between a cell's highest filled and lowest empty levels at Γ, so tail and defect states count. The formation energy is from the elements' crystals and O₂ and N₂ molecules, with no correction. The quench is many orders of magnitude faster than any real melt's, and the glass has no hydrogen or pores, so a deposited film may be denser or lighter. This composition may crystallise, unmix or lose nitrogen when it is really melted.", "check_against_measurements": "None of these values has been checked against measurements.", "atoms_in_the_cell": {"Al": 6, "N": 16, "O": 33, "Si": 24}, "shows_crystalline_order": false, "formation_energy_ev_per_atom": -2.248, "r2scan_gap_ev": 3.766, "hse06_gap_ev": 4.731, "relaxation": {"converged": true, "steps": 5, "energy_change_ev": -0.088, "largest_force_left_ev_per_angstrom": 0.052}, "structure_from_the_learned_potential": {"cubic_cell_side_angstrom": 10.001, "positions_angstrom": {"Al": [[3.718, 4.584, 3.502], [2.483, 4.006, 6.583], [3.009, 7.966, 9.273], [8.116, 9.37, 0.7], [5.927, 7.331, 0.407], [9.633, 6.791, 3.754]], "N": [[5.171, 3.928, 2.711], [2.194, 7.361, 0.932], [3.497, 6.316, 3.242], [1.139, 7.93, 3.732], [6.705, 7.687, 7.162], [0.335, 1.26, 7.894], [6.914, 9.88, 5.081], [9.937, 5.779, 9.645], [6.653, 0.321, 0.046], [1.481, 2.754, 5.752], [4.323, 1.053, 1.696], [2.055, 0.707, 3.72], [7.805, 7.632, 9.834], [9.579, 6.661, 1.936], [3.755, 8.736, 3.042], [6.348, 2.865, 0.909]], "O": [[8.242, 7.871, 4.604], [1.663, 5.283, 7.426], [4.144, 1.003, 9.138], [9.514, 5.212, 4.513], [6.311, 2.339, 8.303], [8.831, 2.77, 5.616], [7.433, 5.231, 1.161], [6.03, 2.753, 5.587], [4.997, 0.694, 6.733], [3.745, 4.294, 5.282], [1.284, 9.409, 6.072], [7.89, 9.425, 2.423], [5.622, 5.264, 6.77], [7.743, 3.687, 3.3], [4.058, 3.135, 7.357], [5.589, 7.435, 4.735], [8.971, 6.3, 7.396], [1.121, 2.282, 0.525], [4.594, 8.608, 0.106], [2.542, 3.172, 3.006], [5.671, 6.109, 9.235], [9.635, 0.087, 0.279], [3.523, 3.319, 0.609], [1.532, 4.79, 1.479], [8.612, 2.36, 9.694], [9.197, 8.845, 7.68], [3.898, 7.248, 7.874], [5.918, 7.246, 2.124], [9.588, 0.147, 4.335], [1.786, 8.971, 8.574], [4.623, 1.154, 4.228], [9.739, 3.762, 7.768], [0.139, 2.794, 3.409]], "Si": [[4.818, 7.406, 3.289], [5.75, 1.114, 5.352], [3.677, 0.397, 3.153], [1.085, 9.461, 4.462], [1.525, 2.296, 4.093], [0.042, 2.541, 6.727], [2.068, 3.316, 1.295], [8.183, 9.504, 3.965], [7.061, 1.958, 9.715], [5.369, 6.598, 7.731], [8.58, 6.259, 0.653], [9.045, 3.685, 4.247], [4.855, 1.744, 7.929], [0.944, 6.216, 0.962], [4.971, 0.206, 0.33], [5.078, 3.894, 6.192], [4.774, 2.74, 1.52], [9.987, 1.495, 9.602], [2.484, 7.59, 2.67], [6.758, 4.046, 2.075], [0.125, 5.312, 8.021], [6.771, 8.176, 5.529], [8.206, 7.612, 8.048], [0.692, 9.576, 7.581]]}}, "structure_relaxed_by_dft": {"cubic_cell_side_angstrom": 10.001, "positions_angstrom": {"Al": [[3.711, 4.597, 3.501], [2.464, 4.0, 6.567], [3.009, 7.963, 9.289], [8.135, 9.381, 0.684], [5.958, 7.293, 0.424], [9.642, 6.782, 3.762]], "N": [[5.17, 3.934, 2.733], [2.185, 7.346, 0.937], [3.486, 6.324, 3.259], [1.138, 7.932, 3.729], [6.709, 7.682, 7.153], [0.316, 1.26, 7.882], [6.918, 9.885, 5.057], [9.936, 5.746, 9.66], [6.673, 0.341, 0.026], [1.453, 2.761, 5.735], [4.371, 1.052, 1.711], [2.053, 0.701, 3.716], [7.824, 7.635, 9.834], [9.575, 6.626, 1.956], [3.755, 8.739, 3.011], [6.342, 2.887, 0.906]], "O": [[8.231, 7.878, 4.582], [1.667, 5.257, 7.467], [4.153, 1.006, 9.151], [9.552, 5.195, 4.519], [6.302, 2.378, 8.303], [8.822, 2.747, 5.583], [7.388, 5.272, 1.162], [6.014, 2.749, 5.581], [5.028, 0.673, 6.757], [3.738, 4.311, 5.29], [1.285, 9.412, 6.073], [7.907, 9.435, 2.408], [5.606, 5.263, 6.769], [7.76, 3.71, 3.28], [4.044, 3.121, 7.347], [5.57, 7.457, 4.748], [8.983, 6.302, 7.41], [1.116, 2.308, 0.492], [4.617, 8.599, 0.112], [2.552, 3.16, 3.017], [5.691, 6.102, 9.221], [9.657, 0.091, 0.263], [3.524, 3.333, 0.637], [1.538, 4.794, 1.517], [8.612, 2.386, 9.697], [9.202, 8.844, 7.676], [3.897, 7.252, 7.869], [5.91, 7.239, 2.144], [9.592, 0.149, 4.348], [1.776, 8.963, 8.586], [4.602, 1.115, 4.259], [9.696, 3.762, 7.73], [0.138, 2.779, 3.383]], "Si": [[4.804, 7.411, 3.299], [5.742, 1.101, 5.363], [3.677, 0.394, 3.14], [1.087, 9.455, 4.463], [1.518, 2.285, 4.08], [0.015, 2.538, 6.713], [2.056, 3.323, 1.3], [8.192, 9.504, 3.948], [7.062, 1.983, 9.713], [5.369, 6.607, 7.733], [8.584, 6.252, 0.664], [9.058, 3.681, 4.231], [4.86, 1.746, 7.939], [0.934, 6.205, 0.971], [4.995, 0.192, 0.331], [5.066, 3.893, 6.193], [4.779, 2.748, 1.538], [9.975, 1.508, 9.593], [2.481, 7.603, 2.667], [6.752, 4.062, 2.07], [0.119, 5.292, 8.032], [6.781, 8.181, 5.52], [8.215, 7.616, 8.044], [0.696, 9.571, 7.579]]}}, "run_times": ["a learned potential's quench at 7 K/ps in LAMMPS, 4 melts to a run, 4 runs (399 to 402 atoms): 4,641 to 5,487 s each on 4 vCPUs (AMD EPYC).", "a learned potential's quench of 6 small cells in LAMMPS (79 atoms): 272 s on 4 vCPUs (AMD EPYC).", "r²SCAN relaxation, 6 runs (79 to 81 atoms): 16 to 166 s each on 16 vCPUs (AMD EPYC, Intel Xeon).", "r²SCAN single point, 6 runs (79 to 81 atoms): 7 to 12 s each on 16 vCPUs (AMD EPYC, Intel Xeon).", "HSE06 single point, 6 runs (79 to 81 atoms): 13 to 90 s each on 16 vCPUs (AMD EPYC, Intel Xeon)."]}